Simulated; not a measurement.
{"formula": "Nb9Mo", "space_group": "P2_1/m", "property": "orbital make-up of the electronic states", "method": {"name": "r²SCAN, with Löwdin's projections of the states", "program": "our DFT code", "known_error": "In our tests on 61 crystals, our DFT code and VASP agreed within 0.05 eV on a centre and 1 point on a share nine times in ten, but another choice of orbitals often changes a share by 10 to 60% of itself, and typically moves a centre by 0.1 eV, or by 0.3 for an early metal's d and 0.7 for a metal's p."}, "notes": ["Our DFT code projects the states on free atoms' orbitals, made orthogonal by Löwdin's method, and our own script averages over energy, so counts and shares are approximate.", "A shell's centre is the mean energy of the middle 80% of its filled states, over all its element's atoms, and its marks are the means around their 10% and 90% points. Its count includes its share of the bonds, so a formally empty shell has one too.", "Energies are from the Fermi level, and states are counted down to −17 eV. A shell may have gaps between its marks, so its centre is a mean and needn't be a level. Weight in a distant band can pull a mark far out, and the centre too.", "Densities of states are of both spins, and are converged to about 5%, except beside narrow peaks and in dips. Those at the Fermi level are averaged over about 0.1 eV, so beside a steep edge they take in its tail.", "The rest of the states lies in shells that aren't named, such as most elements' outer s, or in no orbital, as between the atoms. Most metals' empty p shells aren't projected on, so their neighbours' counts and shares take in part of that weight."], "values": {"filled_shells": {"Nb 4d": {"electrons_per_atom": 4.2, "centre_eV": -1.7, "lower_mark_eV": -3.3, "upper_mark_eV": -0.3}, "Mo 4d": {"electrons_per_atom": 5.3, "centre_eV": -1.92, "lower_mark_eV": -3.5, "upper_mark_eV": -0.5}}, "states_at_the_fermi_level_per_eV_per_atom": 1.26, "mean_states_per_eV_per_atom_in_ranges_from_the_fermi_level": {"−1.5 to 0 eV": 1.42, "−0.3 to 0 eV": 1.48, "0 to 0.3 eV": 1.04, "0 to 1.5 eV": 0.61}, "shares_at_the_fermi_level_percent": {"Nb 4d": 80, "Mo 4d": 6, "the rest": 14}, "states_at_the_fermi_level_per_eV_per_atom_of_its_element": {"Nb 4d": 1.12, "Mo 4d": 0.75}}, "structure": {"cell": {"a": 8.002, "b": 4.638, "c": 9.911, "beta": 105.29}, "sites": [["Nb", "2e", 0.0475, 0.25, 0.3987], ["Nb", "2e", 0.1544, 0.25, 0.6956], ["Nb", "2e", 0.2511, 0.25, 0.0022], ["Nb", "2e", 0.3559, 0.25, 0.3077], ["Nb", "2e", 0.5484, 0.25, 0.8928], ["Nb", "2e", 0.6502, 0.25, 0.198], ["Nb", "2e", 0.7424, 0.25, 0.5008], ["Nb", "2e", 0.8524, 0.25, 0.8009], ["Nb", "2e", 0.9498, 0.25, 0.1013], ["Mo", "2e", 0.4496, 0.25, 0.5994]], "relaxed_in": "r²SCAN", "starting_structure": "a guess, made by putting other elements into another crystal's structure, and relaxing or resizing it with learned potentials"}, "ground_state": {"method": "r²SCAN", "program": "our DFT code", "energy_above_hull_meV_per_atom": 5, "magnetic_order": "none"}, "notes_on_the_results": {"notes": ["Within 1.5 eV of the Fermi level the density of states, per eV and atom and averaged over about 0.1 eV, is highest (1.90) at the lower end of that range. Within 1.5 eV of the Fermi level it is lowest (0.42) at +0.90 eV."]}, "run_times": {"this_property": ["Our DFT code, r²SCAN single point with density of states (20 atoms, 160 k-points, 882-point k-mesh for the density of states): 96 s on 16 vCPUs (AMD EPYC)."]}}